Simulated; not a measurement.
{"formula": "La10Sn3P3", "space_group": "P-62m", "property": "orbital make-up of the electronic states", "method": {"name": "r²SCAN, with Löwdin's projections of the states", "program": "our DFT code", "known_error": "In our tests on 61 crystals, our DFT code and VASP agreed within 0.05 eV on a centre and 1 point on a share nine times in ten, but another choice of orbitals often changes a share by 10 to 60% of itself, and typically moves a centre by 0.1 eV, or by 0.3 for an early metal's d and 0.7 for a metal's p."}, "notes": ["Our DFT code projects the states on free atoms' orbitals, made orthogonal by Löwdin's method, and our own script averages over energy, so counts and shares are approximate.", "A shell's centre is the mean energy of the middle 80% of its filled states, over all its element's atoms, and its marks are the means around their 10% and 90% points. Its count includes its share of the bonds, so a formally empty shell has one too.", "Energies are from the Fermi level, and states are counted down to −12 eV, or −17 for La 5d, Sn 5s, Sn 5p and P 3p. A shell may have gaps between its marks, so its centre is a mean and needn't be a level. Weight in a distant band can pull a mark far out, and the centre too.", "Densities of states are of both spins, and are converged to about 5%, except beside narrow peaks and in dips. Those at the Fermi level are averaged over about 0.1 eV, so beside a steep edge they take in its tail.", "The rest of the states lies in shells that aren't named, such as most elements' outer s, or in no orbital, as between the atoms. Most metals' empty p shells aren't projected on, so their neighbours' counts and shares take in part of that weight.", "The d shell of La is wide enough to take in part of the neighbours' states, so its weight in the filled states and at the Fermi level can be too high.", "The f shell of La is empty in the free atom, so its count is mixed in from other states, and its weight in the filled states and at the Fermi level depends much on the projection.", "These states are calculated without spin–orbit coupling, which would split Sn 5p."], "structure": {"cell": {"a": 9.209, "c": 6.724}, "sites": [["La", "3f", 0.2547, 0, 0], ["La", "3g", 0.7513, 0, 0.5], ["La", "4h", "1/3", "2/3", 0.2776], ["Sn", "3f", 0.6102, 0, 0], ["P", "3g", 0.3734, 0, 0.5]], "relaxed_in": "r²SCAN", "starting_structure": "a guess, made by putting other elements into a known structure and scaling its cell"}, "values": {"filled_shells": {"La 5d": {"electrons_per_atom": 2.1, "centre_eV": -1.68, "lower_mark_eV": null, "upper_mark_eV": -0.2}, "La 4f": {"electrons_per_atom": 0.1, "centre_eV": -1.43, "lower_mark_eV": -3.8, "upper_mark_eV": -0.2}, "Sn 5s": {"electrons_per_atom": 1.3, "centre_eV": -7.12, "lower_mark_eV": -7.4, "upper_mark_eV": -6.3}, "Sn 5p": {"electrons_per_atom": 2.9, "centre_eV": -1.71, "lower_mark_eV": -3.0, "upper_mark_eV": -0.9}, "P 3p": {"electrons_per_atom": 3.7, "centre_eV": -2.7, "lower_mark_eV": -3.4, "upper_mark_eV": -1.6}}, "states_at_the_fermi_level_per_eV_per_atom": 0.78, "mean_states_per_eV_per_atom_in_ranges_from_the_fermi_level": {"−1.5 to 0 eV": 0.71, "−0.3 to 0 eV": 0.7, "0 to 0.3 eV": 0.93, "0 to 1.5 eV": 1.13}, "shares_at_the_fermi_level_percent": {"La 5d": 78, "La 4f": 7, "Sn 5p": 5, "P 3p": 2, "the rest": 8}, "states_at_the_fermi_level_per_eV_per_atom_of_its_element": {"La 5d": 0.98, "La 4f": 0.089, "Sn 5s": 0.013, "Sn 5p": 0.21, "P 3p": 0.071}}, "ground_state": {"method": "r²SCAN", "program": "our DFT code", "energy_above_hull_meV_per_atom": 123, "magnetic_order": "none"}, "notes_on_the_results": {"notes": ["Part of La 5d lies far down, among the s bands, which pull its lower mark down to −5.5 eV, so that isn't given as a value.", "Within 1.5 eV of the Fermi level the density of states, per eV and atom and averaged over about 0.1 eV, is highest (2.00) at the upper end of that range. Within 1.5 eV of the Fermi level it is lowest (0.084) at −0.80 eV."]}, "run_times": {"this_property": ["Our DFT code, r²SCAN single point with density of states (16 atoms, 150 k-points, 810-point k-mesh for the density of states): 90 s on 16 vCPUs (AMD EPYC)."]}}